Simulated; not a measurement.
{"material": "P4mm BaTiO₃(210) on I-42d AgAlTe₂(110)", "family": "junctions of semiconductors and insulators", "design": {"substrate": "AgAlTe2", "film": "BaTiO3", "fit": 1}, "method": "One abrupt interface between two stoichiometric slabs in vacuum, at 0 K, with the film strained to the substrate. The bulk runs that line the slabs up are on that build too, but HSE06's edges are from an earlier one, and keep the places that they have there against the middle of r²SCAN+rVV10's gap. Indices are on the axes of each space group's standard setting. Each crystal was relaxed beforehand in r²SCAN+rVV10 in VASP. The learned potential PET-MAD ranked its faces and endings, and with D3 chose the arrangement, and but for magnetic metals and some other magnets set the film's thinning and inner displacements and each slab's far face, which DFT at first holds as they are. On earlier builds of our DFT code (PAW, 480 eV, dipole correction), r²SCAN+rVV10 first relaxed up to 6 Å on each side of the interface, and the same atoms of each slab alone, for up to three pairs of endings. The reported pair is the one that then had the highest work of separation less the cost of its two cuts, which is the potential's less what the bare slabs gain in DFT. Our DFT code's own optimiser moved every atom of the film, in the joined cell and alone, and the substrate's outer layers in the joined cell. The bare substrate stayed as it was. Band edges are those of the unstrained bulk crystals in HSE06, plus any spin–orbit shift, lined up by the atoms' potentials in each slab's middle, and followed to the interface along any field there. The spin–orbit shifts of AgAlTe₂ and BaTiO₃ are from r²SCAN in VASP.", "check_against_measurements": {"summary": "The valence offsets were compared with published measurements on 103 pairs, whatever face was measured, and the conduction offsets on 40, many of them derived from measured gaps. They were 0.91 and 0.93 eV off (root mean square). Half of the valence offsets were within 0.38 eV, but 19 missed by over 1 eV, and the worst by 3.9 eV. Sorted afterwards, those with a face that is said to be made neutral by a partly filled plane, or with a warning of a field, did no better than predicting no change, and those with a gap of over 6 eV were about 1.2 eV off. The work and the dipole are unchecked. About a fifth of the library was added after this comparison: most of its magnets, ordered alloys and semimetals, every crystal of over 24 atoms, and those with Pr, Nd or a noble gas.", "properties": {"valence offset": {"bar": "missed, with a mean error in a change of 0.92 eV, against a bar of 0.35 and 1.76 for predicting no change", "least_change_taken_as_resolved": "0.95 eV"}, "conduction offset": {"bar": "missed, with a mean error in a change of 0.70 eV, against a bar of 0.35 and 1.42 for predicting no change", "least_change_taken_as_resolved": "0.95 eV"}}}, "known_limit": "Our DFT code often warns that a k-mesh, which is shifted off Γ, lacks the crystal's symmetry. For 107 bulk crystals with that warning, the HSE06 gaps were within 0.1 eV of VASP's. Its effect on the slabs is untested.", "warnings": ["Nothing tests how far the two crystals would react in time, or whether this interface could be grown. Other faces, endings or oxygen contents can give very different values."], "caution": "Some of these results are doubtful; see the notes after them.", "substrate": {"formula": "AgAlTe2", "space_group": "I-42d", "lattice_lengths_A": [6.338, 6.338, 12.03], "face": "(110)", "cells_in_the_ending": 1, "outer_planes_before_relaxing": "AgAlTe₂, AgAlTe₂ at 2.3 Å", "on_the_relaxed_bare_face": "each element's outermost atom lies at a depth of 0.0 Å for Te, 1.2 Å for Al and 1.3 Å for Ag", "hse06_gap_eV": 1.96, "r2scan_rvv10_gap_without_spin_orbit_coupling_eV": 1.72, "spin_orbit_coupling_included": true, "bare_ionisation_energy_eV": 5.51, "bare_electron_affinity_eV": 3.55}, "film": {"formula": "BaTiO3", "space_group": "P4mm", "lattice_lengths_A": [3.976, 3.976, 4.038], "face": "(210)", "cells_in_the_ending": 1, "outer_planes_before_relaxing": "TiO₂, BaO at 0.9 Å, TiO₂ at 1.8 Å, BaO at 2.7 Å", "on_the_relaxed_bare_face": "each element's outermost atom lies at a depth of 0.0 Å for O, 0.4 Å for Ti and 1.1 Å for Ba", "note": "The lattice lengths are the unstrained crystal's, and the bare levels the strained film's.", "hse06_gap_eV": 3.28, "r2scan_rvv10_gap_without_spin_orbit_coupling_eV": 2.21, "spin_orbit_coupling_included": true, "bare_ionisation_energy_eV": 6.38, "bare_electron_affinity_eV": 3.09}, "fit": "3 cells of BaTiO₃(210) on 2 of AgAlTe₂(110), with [1-20] along [1-10], in 107.8 Å² and 237 atoms; the film is strained by +0.8% and −0.7% in the plane, and started at +0.5% along its normal", "values": {"valence_offset_eV": -2.24, "conduction_offset_eV": -0.92, "work_of_separation_J_per_m2": 1.03, "shortest_distance_across_A": 1.74, "interface_dipole_eV": -1.38, "alignment": "staggered (type II), with the lower conduction edge in BaTiO₃ and the higher valence edge in AgAlTe₂"}, "standard_errors": {}, "definitions": {"valence_offset_eV": "The film's valence edge less the substrate's.", "conduction_offset_eV": "The film's conduction edge less the substrate's.", "work_of_separation_J_per_m2": "The energy to part the interface into two relaxed slabs, with the film still strained.", "shortest_distance_across_A": "The shortest distance between an atom of the substrate and one of the film.", "interface_dipole_eV": "How far joining raises the film's levels against the substrate's, from where a common vacuum level puts them."}, "search": ["the learned potential PET-MAD, with D3's dispersion, relaxed 64 placings of 2 pairs of endings, and has a work of separation of 1.03 J/m² for this one", "AgAlTe₂ ends, before relaxing and in one cell of its face, in AgAlTe₂, AgAlTe₂ at 2.3 Å", "BaTiO₃ ends, before relaxing and in one cell of its face, in TiO₂, BaO at 0.9 Å, TiO₂ at 1.8 Å, BaO at 2.7 Å"], "other_endings": ["ranked 0.18 J/m² behind, while the films were nearly rigid, was the pair with BaTiO₃ ending in BaO, TiO₂ at 0.9 Å, BaO at 1.8 Å, TiO₂ at 2.7 Å", "only the first pair of endings had its film freed, so the others' values aren't given"], "bonding": "shortest distance across 1.74 Å (O–Al, the film's atom first); contacts within 1.17 times their covalent radii and 0.7 Å of both atoms' shortest: O–Al 1.9 per nm² at 1.74–1.75 Å, Ti–Te 2.8 per nm² at 2.97–3.35 Å, Ti–Ag 0.9 per nm² at 3.19 Å, Ba–Te 2.8 per nm² at 3.46–3.88 Å, Ba–Ag 0.9 per nm² at 3.77 Å", "structure": {"cell_A": [[5.355, 7.187, 0.0], [-9.647, 7.187, 0.0], [0.0, 0.0, 53.76]], "symbols": "Te Ag Al Te Te Ag Al Te Te Ag Al Te Te Ag Al Te Te Ag Al Te Te Ag Al Te Te Ag Al Te Te Ag Al Te Te Ag Al Te Te Ag Al Te Te Ag Al Te Te Ag Al Te Te Ag Al Te Te Ag Al Te Te Ag Al Te Te Ag Al Te Te Ag Al Te Te Ag Al Te Ba O Ti O O Ba O Ti O O Ba O Ti O O Ba O Ti O O Ba O Ti O O Ba O Ti O O Ba O Ti O O Ba O Ti O O Ba O Ti O O Ba O Ti O O Ba O Ti O O Ba O Ti O O Ba O Ti O O Ba O Ti O O Ba O Ti O O Ba O Ti O O Ba O Ti O O Ba O Ti O O Ba O Ti O O Ba O Ti O O Ba O Ti O O Ba O Ti O O Ba O Ti O O Ba O Ti O O Ba O Ti O O Ba O Ti O O Ba O Ti O O Ba O Ti O O Ba O Ti O O Ba O Ti O O Ba O Ti O O Ba O Ti O O Ba O Ti O O", "substrate_atoms": 72, "positions_from_the_learned_potential_A": [[0.2, 2.84, 7.2], [-0.34, 0.5, 8.47], [2.14, 3.8, 8.46], [2.62, 6.29, 7.85], [-5.67, 9.89, 9.94], [-0.66, 3.46, 9.75], [-5.91, 7.27, 10.03], [-0.85, 6.29, 10.18], [2.86, 6.36, 12.16], [-6.97, 10.78, 12.25], [0.0, 0.0, 12.25], [0.08, 2.62, 12.35], [-0.99, 6.22, 14.4], [-5.9, 7.19, 14.5], [-1.07, 3.59, 14.5], [-5.71, 9.96, 14.59], [0.19, 2.77, 16.64], [0.0, 0.0, 16.74], [-6.97, 10.78, 16.74], [2.76, 6.22, 16.83], [-5.82, 9.81, 18.89], [-1.07, 3.59, 18.98], [-5.9, 7.19, 18.98], [-0.89, 6.36, 19.07], [2.9, 6.24, 21.06], [-6.82, 10.6, 21.44], [5.33, 7.19, 21.18], [0.15, 2.62, 21.26], [-1.0, 6.23, 23.42], [-5.77, 7.51, 23.34], [-1.08, 3.6, 23.36], [-5.74, 10.16, 23.99], [0.17, 2.62, 25.43], [4.75, 7.08, 24.96], [2.4, 3.85, 26.14], [2.4, 6.41, 26.02], [-1.94, 10.03, 7.2], [-2.49, 7.69, 8.47], [-0.0, 10.99, 8.46], [-4.88, 6.29, 7.85], [-3.52, 2.7, 9.94], [-2.8, 10.65, 9.75], [1.59, 7.27, 10.03], [-8.35, 6.29, 10.18], [-4.64, 6.36, 12.16], [0.53, 10.78, 12.25], [-2.15, 7.19, 12.25], [-2.07, 9.81, 12.35], [-3.14, 13.4, 14.4], [1.6, 7.19, 14.5], [-3.22, 10.78, 14.5], [-3.56, 2.77, 14.59], [-1.96, 9.96, 16.64], [-2.15, 7.19, 16.74], [0.53, 10.78, 16.74], [-4.74, 6.22, 16.83], [1.68, 9.81, 18.89], [-3.22, 10.78, 18.98], [1.6, 7.19, 18.98], [-8.39, 6.36, 19.07], [-4.63, 6.35, 21.12], [0.38, 10.78, 21.15], [-2.13, 7.16, 21.23], [-2.18, 9.78, 21.36], [-8.35, 6.24, 23.23], [1.77, 7.02, 23.44], [-3.24, 10.83, 23.54], [-3.52, 2.67, 23.32], [-1.91, 9.86, 25.6], [-2.93, 7.25, 25.2], [0.59, 10.73, 25.4], [-5.35, 6.04, 25.7], [-3.47, 5.68, 46.44], [-2.31, 10.56, 46.56], [-1.49, 11.75, 45.6], [-2.83, 13.2, 45.81], [-4.11, 8.14, 45.72], [-1.43, 8.47, 45.12], [-5.6, 6.14, 44.96], [-4.64, 7.55, 43.99], [-6.16, 8.72, 43.97], [-1.89, 11.13, 43.94], [-4.61, 4.19, 43.04], [-3.48, 8.98, 43.1], [-2.61, 10.36, 42.18], [-4.02, 11.56, 42.21], [-5.11, 6.79, 42.2], [-2.52, 7.03, 41.29], [-1.34, 11.86, 41.29], [-5.82, 6.05, 40.38], [-7.21, 7.26, 40.41], [-2.96, 9.68, 40.44], [-0.37, 9.9, 39.5], [-4.56, 7.54, 39.5], [-3.68, 8.92, 38.59], [-5.07, 10.14, 38.63], [-6.17, 5.37, 38.65], [-3.59, 5.59, 37.71], [-2.41, 10.42, 37.72], [-1.53, 11.8, 36.8], [-2.93, 13.01, 36.84], [-4.03, 8.25, 36.87], [-1.44, 8.46, 35.93], [-5.63, 6.11, 35.93], [-4.75, 7.48, 35.01], [-6.14, 8.7, 35.05], [-1.89, 11.12, 35.08], [-4.66, 4.15, 34.14], [-3.49, 8.98, 34.14], [-2.6, 10.36, 33.23], [-4.0, 11.57, 33.26], [-5.1, 6.81, 33.29], [-2.46, 7.08, 32.31], [-1.32, 11.88, 32.26], [-5.68, 6.2, 31.56], [-7.21, 7.25, 31.41], [-2.95, 9.71, 31.54], [-0.4, 9.92, 30.57], [-4.63, 7.44, 30.58], [-3.63, 8.97, 29.47], [-5.14, 10.1, 29.77], [-6.22, 5.32, 29.14], [-3.5, 5.68, 28.61], [-2.54, 10.49, 28.77], [-1.9, 11.86, 27.83], [-3.16, 13.16, 27.6], [-4.13, 8.19, 28.03], [-6.69, 8.08, 46.44], [4.12, 5.77, 46.56], [4.94, 6.96, 45.6], [3.6, 8.41, 45.81], [2.32, 3.35, 45.72], [-4.64, 10.87, 45.12], [0.83, 1.35, 44.96], [1.79, 2.76, 43.99], [0.27, 3.92, 43.97], [4.54, 6.34, 43.94], [-7.83, 6.59, 43.04], [2.95, 4.19, 43.1], [3.82, 5.57, 42.18], [2.41, 6.77, 42.21], [1.32, 2.0, 42.2], [-5.73, 9.42, 41.29], [5.09, 7.06, 41.29], [0.61, 1.26, 40.38], [-0.78, 2.47, 40.41], [3.47, 4.89, 40.44], [-3.59, 12.3, 39.5], [1.87, 2.75, 39.5], [2.76, 4.13, 38.59], [1.36, 5.34, 38.63], [0.26, 0.58, 38.65], [-6.8, 7.99, 37.71], [4.02, 5.63, 37.72], [4.9, 7.01, 36.8], [3.5, 8.22, 36.84], [2.4, 3.46, 36.87], [-4.66, 10.86, 35.93], [0.8, 1.31, 35.93], [1.69, 2.69, 35.01], [0.29, 3.91, 35.05], [4.54, 6.33, 35.08], [-7.87, 6.55, 34.14], [2.95, 4.19, 34.14], [3.83, 5.57, 33.23], [2.43, 6.78, 33.26], [1.33, 2.02, 33.29], [-5.7, 9.46, 32.32], [5.11, 7.08, 32.3], [0.68, 1.31, 31.47], [-0.76, 2.43, 31.4], [3.46, 4.88, 31.52], [-3.56, 12.26, 30.67], [1.86, 2.7, 30.5], [2.81, 4.13, 29.63], [1.39, 5.28, 29.72], [0.33, 0.53, 29.58], [-6.68, 8.06, 28.65], [4.02, 5.62, 28.95], [4.87, 6.89, 28.13], [3.65, 8.36, 28.02], [2.48, 3.41, 27.84], [-0.26, 3.29, 46.44], [0.91, 8.17, 46.56], [1.72, 9.35, 45.6], [0.38, 10.8, 45.81], [-0.9, 5.74, 45.72], [1.79, 6.08, 45.12], [-2.38, 3.74, 44.96], [-1.42, 5.16, 43.99], [-2.95, 6.32, 43.97], [1.32, 8.73, 43.94], [-1.4, 1.8, 43.04], [-0.27, 6.58, 43.1], [0.6, 7.96, 42.18], [-0.8, 9.16, 42.21], [-1.89, 4.4, 42.2], [0.7, 4.63, 41.29], [1.87, 9.46, 41.29], [-2.6, 3.65, 40.38], [-4.0, 4.87, 40.41], [0.26, 7.29, 40.44], [2.84, 7.51, 39.5], [-1.34, 5.15, 39.5], [-0.46, 6.53, 38.59], [-1.86, 7.74, 38.63], [-2.96, 2.98, 38.65], [-0.37, 3.19, 37.71], [0.8, 8.02, 37.72], [1.68, 9.4, 36.8], [0.29, 10.62, 36.84], [-0.82, 5.85, 36.87], [1.77, 6.07, 35.93], [-2.41, 3.71, 35.93], [-1.53, 5.09, 35.01], [-2.93, 6.3, 35.05], [1.33, 8.73, 35.08], [-1.44, 1.76, 34.14], [-0.27, 6.58, 34.14], [0.61, 7.96, 33.23], [-0.79, 9.18, 33.26], [-1.89, 4.41, 33.29], [0.7, 4.66, 32.33], [1.9, 9.5, 32.3], [-2.56, 3.78, 31.47], [-4.04, 4.87, 31.41], [0.27, 7.31, 31.54], [2.82, 7.47, 30.7], [-1.39, 5.09, 30.62], [-0.46, 6.61, 29.49], [-1.92, 7.75, 29.73], [-3.02, 3.02, 29.57], [-0.28, 3.35, 28.77], [0.76, 8.03, 28.85], [1.98, 9.11, 28.13], [-3.95, 3.11, 26.88], [-0.92, 5.77, 28.06]], "relaxed_positions_A": [[0.2, 2.84, 7.2], [-0.34, 0.5, 8.47], [2.14, 3.8, 8.46], [2.62, 6.29, 7.85], [-5.67, 9.89, 9.94], [-0.66, 3.46, 9.75], [-5.91, 7.27, 10.03], [-0.85, 6.29, 10.18], [2.86, 6.36, 12.16], [-6.97, 10.78, 12.25], [0.0, 0.0, 12.25], [0.08, 2.62, 12.35], [-0.99, 6.22, 14.4], [-5.9, 7.19, 14.5], [-1.07, 3.59, 14.5], [-5.71, 9.96, 14.59], [0.19, 2.77, 16.64], [0.0, 0.0, 16.74], [-6.97, 10.78, 16.74], [2.76, 6.22, 16.83], [-5.82, 9.81, 18.89], [-1.07, 3.59, 18.98], [-5.9, 7.19, 18.98], [-0.89, 6.36, 19.07], [2.89, 6.23, 21.06], [-6.8, 10.57, 21.47], [5.32, 7.19, 21.18], [0.17, 2.62, 21.24], [-0.97, 6.24, 23.41], [-5.89, 7.59, 23.26], [-1.05, 3.6, 23.36], [-5.72, 10.2, 24.04], [0.18, 2.64, 25.45], [4.65, 7.13, 24.93], [2.4, 3.94, 26.15], [2.31, 6.49, 26.01], [-1.94, 10.03, 7.2], [-2.49, 7.69, 8.47], [-0.0, 10.99, 8.46], [-4.88, 6.29, 7.85], [-3.52, 2.7, 9.94], [-2.8, 10.65, 9.75], [1.59, 7.27, 10.03], [-8.35, 6.29, 10.18], [-4.64, 6.36, 12.16], [0.53, 10.78, 12.25], [-2.15, 7.19, 12.25], [-2.07, 9.81, 12.35], [-3.14, 13.4, 14.4], [1.6, 7.19, 14.5], [-3.22, 10.78, 14.5], [-3.56, 2.77, 14.59], [-1.96, 9.96, 16.64], [-2.15, 7.19, 16.74], [0.53, 10.78, 16.74], [-4.74, 6.22, 16.83], [1.68, 9.81, 18.89], [-3.22, 10.78, 18.98], [1.6, 7.19, 18.98], [-8.39, 6.36, 19.07], [-4.65, 6.38, 21.13], [0.37, 10.82, 21.12], [-2.13, 7.17, 21.23], [-2.19, 9.8, 21.37], [-8.41, 6.26, 23.27], [1.77, 7.08, 23.41], [-3.22, 10.84, 23.57], [-3.51, 2.71, 23.29], [-1.84, 9.89, 25.63], [-2.84, 7.27, 25.2], [0.64, 10.83, 25.38], [-5.3, 6.14, 25.63], [-3.49, 5.82, 46.42], [-2.29, 10.78, 46.57], [-1.45, 11.91, 45.58], [-2.84, 13.38, 45.75], [-4.11, 8.31, 45.7], [-1.39, 8.65, 45.11], [-5.6, 6.32, 44.94], [-4.6, 7.74, 44.0], [-6.17, 8.88, 43.96], [-1.89, 11.28, 43.92], [-4.6, 4.35, 43.03], [-3.49, 9.14, 43.08], [-2.6, 10.54, 42.16], [-4.02, 11.71, 42.2], [-5.13, 6.94, 42.16], [-2.51, 7.18, 41.29], [-1.36, 12.0, 41.27], [-5.78, 6.22, 40.41], [-7.23, 7.42, 40.38], [-2.97, 9.83, 40.41], [-0.35, 10.08, 39.49], [-4.55, 7.72, 39.48], [-3.64, 9.12, 38.63], [-5.08, 10.29, 38.61], [-6.16, 5.54, 38.63], [-3.57, 5.74, 37.72], [-2.42, 10.58, 37.72], [-1.49, 11.98, 36.82], [-2.94, 13.18, 36.84], [-4.03, 8.41, 36.82], [-1.4, 8.65, 35.92], [-5.61, 6.29, 35.92], [-4.68, 7.73, 35.13], [-6.14, 8.86, 35.03], [-1.86, 11.32, 35.09], [-4.63, 4.32, 34.15], [-3.49, 9.14, 34.17], [-2.54, 10.53, 33.22], [-4.01, 11.76, 33.3], [-5.12, 6.96, 33.24], [-2.46, 7.24, 32.31], [-1.33, 12.0, 32.29], [-5.66, 6.36, 31.6], [-7.22, 7.37, 31.38], [-2.95, 9.87, 31.57], [-0.41, 10.09, 30.53], [-4.62, 7.57, 30.57], [-3.65, 9.09, 29.46], [-5.15, 10.24, 29.78], [-6.2, 5.39, 29.02], [-3.51, 5.8, 28.6], [-2.57, 10.61, 28.77], [-1.94, 11.95, 27.76], [-3.17, 13.28, 27.56], [-4.16, 8.32, 28.03], [-6.71, 8.21, 46.42], [4.15, 5.99, 46.57], [4.98, 7.12, 45.57], [3.59, 8.59, 45.75], [2.32, 3.52, 45.7], [-4.61, 11.05, 45.11], [0.83, 1.52, 44.94], [1.83, 2.95, 44.0], [0.26, 4.09, 43.96], [4.54, 6.49, 43.92], [-7.82, 6.75, 43.03], [2.94, 4.34, 43.08], [3.83, 5.75, 42.15], [2.42, 6.92, 42.21], [1.3, 2.15, 42.15], [-5.73, 9.58, 41.29], [5.07, 7.21, 41.26], [0.65, 1.44, 40.41], [-0.8, 2.63, 40.38], [3.46, 5.04, 40.41], [-3.57, 12.48, 39.49], [1.88, 2.92, 39.48], [2.78, 4.32, 38.61], [1.35, 5.5, 38.61], [0.26, 0.75, 38.61], [-6.8, 8.14, 37.73], [4.01, 5.79, 37.71], [4.93, 7.18, 36.83], [3.5, 8.39, 36.83], [2.39, 3.61, 36.82], [-4.62, 11.05, 35.93], [0.82, 1.49, 35.9], [1.73, 2.91, 35.09], [0.29, 4.05, 35.02], [4.56, 6.51, 35.08], [-7.85, 6.71, 34.16], [2.95, 4.34, 34.16], [3.87, 5.71, 33.27], [2.43, 6.94, 33.3], [1.33, 2.16, 33.19], [-5.68, 9.61, 32.33], [5.11, 7.22, 32.31], [0.71, 1.47, 31.53], [-0.8, 2.57, 31.39], [3.47, 5.03, 31.55], [-3.56, 12.41, 30.67], [1.85, 2.84, 30.49], [2.82, 4.25, 29.62], [1.38, 5.42, 29.73], [0.32, 0.65, 29.52], [-6.7, 8.15, 28.64], [4.02, 5.74, 28.95], [4.86, 7.02, 28.11], [3.63, 8.49, 28.02], [2.47, 3.52, 27.85], [-0.28, 3.42, 46.42], [0.93, 8.39, 46.58], [1.76, 9.52, 45.58], [0.37, 10.99, 45.75], [-0.9, 5.92, 45.71], [1.82, 6.26, 45.11], [-2.39, 3.92, 44.95], [-1.38, 5.35, 43.99], [-2.95, 6.49, 43.96], [1.32, 8.88, 43.93], [-1.39, 1.96, 43.03], [-0.28, 6.74, 43.09], [0.62, 8.15, 42.14], [-0.8, 9.32, 42.2], [-1.91, 4.55, 42.17], [0.7, 4.79, 41.29], [1.85, 9.6, 41.27], [-2.56, 3.83, 40.4], [-4.01, 5.02, 40.38], [0.25, 7.44, 40.43], [2.86, 7.69, 39.49], [-1.34, 5.32, 39.48], [-0.44, 6.72, 38.59], [-1.87, 7.9, 38.61], [-2.95, 3.14, 38.63], [-0.37, 3.36, 37.72], [0.8, 8.18, 37.72], [1.73, 9.59, 36.81], [0.28, 10.79, 36.84], [-0.82, 6.01, 36.83], [1.79, 6.26, 35.91], [-2.4, 3.89, 35.92], [-1.48, 5.33, 35.03], [-2.94, 6.46, 35.03], [1.34, 8.91, 35.1], [-1.43, 1.93, 34.14], [-0.29, 6.72, 34.17], [0.67, 8.18, 33.19], [-0.8, 9.36, 33.28], [-1.93, 4.55, 33.23], [0.72, 4.82, 32.33], [1.85, 9.59, 32.34], [-2.52, 3.95, 31.48], [-4.06, 5.0, 31.4], [0.26, 7.46, 31.57], [2.85, 7.6, 30.71], [-1.4, 5.23, 30.62], [-0.45, 6.75, 29.48], [-1.92, 7.89, 29.73], [-3.03, 3.16, 29.56], [-0.27, 3.47, 28.78], [0.74, 8.18, 28.87], [1.98, 9.25, 28.13], [-3.91, 3.24, 26.87], [-0.93, 5.91, 28.06]], "largest_force_eV_per_A": 0.036}, "notes_on_the_results": {"warnings": ["The joined cell has rearranged, moving an atom of O in BaTiO₃ by 1.6 Å, and another search could end elsewhere.", "The film is thin, and has vacuum above it, so one under an electrode could keep more polarisation. Where the cell is wide enough, it may have lost its field by splitting into columns that are polarised in opposite directions, in a pattern that depends on the cell and can differ between the joined cell and the film alone. The comparison with measurements had nearly rigid films, and doesn't test a freed one.", "The pairs of endings were ranked with nearly rigid films, and another could come first if its film were freed too. The standard errors don't allow for that, or for a tie."]}, "run_times": ["structure search with the learned potential PET-MAD and D3 (237 atoms): 723 s on 16 vCPUs (Intel Xeon).", "r²SCAN+rVV10 potentials and edges of a bulk crystal in our DFT code, 2 runs (5 to 8 atoms): 5 to 7 s each on 16 vCPUs (AMD EPYC, Intel Xeon).", "HSE06 band edges of a bulk crystal in our DFT code, 2 runs (5 to 8 atoms): 14 to 17 s each on 16 vCPUs (AMD EPYC, Intel Xeon).", "r²SCAN+rVV10 relaxation of a slab in our DFT code, 5 runs (72 to 237 atoms): 127 to 2,451 s each on 16 vCPUs (AMD EPYC).", "r²SCAN+rVV10 single point of a slab in our DFT code, 5 runs (72 to 237 atoms): 59 to 724 s each on 16 vCPUs (AMD EPYC).", "r²SCAN+rVV10 single point of a slab in our DFT code, 2 runs (237 atoms): 840 to 1,013 s each on 32 vCPUs (Intel Xeon).", "r²SCAN+rVV10 single point of a slab in our DFT code (72 atoms): 663 s on 8 vCPUs (Intel Xeon).", "r²SCAN+rVV10 single point of a slab in our DFT code, 2 runs (165 atoms): 112 to 129 s each on 16 vCPUs (AMD EPYC).", "potentials and band edges of a bulk crystal in our DFT code, in r²SCAN+rVV10, 2 runs (5 to 8 atoms): 6 to 9 s each on 16 vCPUs (AMD EPYC).", "r²SCAN+rVV10 relaxation of a slab in our DFT code, by its own optimiser, 2 runs (165 to 237 atoms): 108 to 478 s each on 32 vCPUs (AMD EPYC).", "HSE06 band edges of AgAlTe₂, at listed points and over the zone, in our DFT code (8 atoms): 18 s on 16 vCPUs (AMD EPYC).", "HSE06 band edges of BaTiO₃, at listed points and over the zone, in our DFT code (5 atoms): 11 s on 16 vCPUs (AMD EPYC)."]}